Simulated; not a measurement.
{"stack": "amorphous Y₂O₃ on amorphous SiO₂", "model": "The clean cell has 205 atoms and is 11.0 × 11.0 Å in the plane. It repeats 12 Å of amorphous Y₂O₃ and 13 Å of amorphous SiO₂, with no vacuum. The periodic stack has 12 Å of amorphous Y₂O₃ and 13 Å of amorphous SiO₂, with two abrupt interfaces and no hydrogen. Both glasses were melted and quenched together, with walls to keep their cations from mixing, on the learned potential NEP89, and then annealed on the learned potential PET-MAD, while a restraint kept the layers from polarising along the normal. This one was chosen from 8 that r²SCAN relaxed, by their energies, gaps, built-in fields and odd coordinations. r²SCAN aged it by keeping whichever of 770 local disturbances lowered it, and relaxed its atoms and its period at a fixed area. The disorder of so small a cell leaves a built-in field of about 0.5 V/nm in the amorphous Y₂O₃, in r²SCAN. It is one model of many possible local structures.", "method": "Plane-wave PAW DFT, with waves that fade out about a cutoff of 510 eV and end at 561, the one k-point (¼, ¼, ¼) and 0.01 eV of Gaussian smearing. The meta-GGA r²SCAN and the screened hybrid HSE06 each relaxed all the atoms, at a fixed lattice. A layer's band edges are calculated apart, in the same functional on a k-mesh, and lined up by the potential at its inner atoms. They are the bulk material's, and lack a thin layer's confinement, though a monolayer's are those of the lone sheet. A crystal's have r²SCAN's shift from spin–orbit coupling, which nothing else has, and a glass's lie in the tails of its bands. The edges of amorphous Y₂O₃ are the mean highest filled and lowest empty levels of 6 bulk cells of about 100 atoms. They lie in its bands' tails, lack spin–orbit coupling, and in HSE06 scatter by 0.10 and 0.12 eV. Learned potentials quenched those cells, which were picked from more for a low energy and a wide gap, and DFT relaxed them. The edges of amorphous SiO₂ are the mean highest filled and lowest empty levels of 6 bulk cells of about 110 atoms, less any on an atom that lacks a bond. They lie in its bands' tails, lack spin–orbit coupling, and in HSE06 scatter by 0.03 and 0.02 eV. Learned potentials quenched those cells, which were picked from more for a low energy and a wide gap, and DFT relaxed them.", "known_errors": "Against 36 measured valence offsets at insulators, HSE06 was 0.73 eV off on average (36% of their size), mostly too low. That missed our marks, but beat predicting no change between like cases. Against 21 measured barriers for electrons, counted from either edge of the channel, HSE06 was 0.62 eV off on average (19% of their size). That missed our marks, but beat predicting no change between like cases. Laboratories differ by over 1 eV on several of these pairs, and many samples have an interlayer that these stacks lack. So small an interface with a glass has a dipole of its own: over the unstrained models of SiO₂ on Si(001), HSE06's barrier for holes runs from 3.4 to 4.1 eV, a range of 18%.", "band_offsets": [{"at": "interface 1, amorphous Y₂O₃ under amorphous SiO₂", "from": "amorphous Y₂O₃", "into": "amorphous SiO₂", "barrier for holes, eV": {"HSE06": 1.42, "HISS": 1.65, "TASK": 1.49, "r²SCAN": 1.26}, "barrier for electrons, eV": {"HSE06": 0.9, "HISS": 1.01, "TASK": 1.48, "r²SCAN": 0.92}}, {"at": "interface 2, amorphous Y₂O₃ over amorphous SiO₂", "from": "amorphous Y₂O₃", "into": "amorphous SiO₂", "barrier for holes, eV": {"HSE06": 1.88, "HISS": 2.13, "TASK": 1.97, "r²SCAN": 1.75}, "barrier for electrons, eV": {"HSE06": 0.43, "HISS": 0.53, "TASK": 1.0, "r²SCAN": 0.42}}], "layers": [{"material": "amorphous Y₂O₃", "heights_angstrom": [0.0, 11.7], "bulk_gap_eV": {"HSE06": 5.15, "HISS": 5.89, "TASK": 5.53, "r²SCAN": 4.19}, "HSE06's slope of an electron's energy along z, eV/nm, by a fit that is drawn towards zero where the sites scatter": -0.39}, {"material": "amorphous SiO₂", "heights_angstrom": [11.7, 24.3], "bulk_gap_eV": {"HSE06": 7.47, "HISS": 8.54, "TASK": 8.5, "r²SCAN": 6.36}, "HSE06's slope of an electron's energy along z, eV/nm, by a fit that is drawn towards zero where the sites scatter": -0.02}], "this_cell's_own_gap_at_its_k_point_eV": {"HSE06": 5.36, "HISS": 6.06, "TASK": 5.77, "r²SCAN": 4.32}, "structure_in_HSE06": {"lattice_angstrom": [[11.0, 0.0, 0.0], [0.0, 11.0, 0.0], [0.0, 0.0, 24.265]], "symbols": ["Y", "Y", "Y", "Y", "Y", "Y", "Y", "Y", "Y", "Y", "Y", "Y", "Y", "Y", "Y", "Y", "Y", "Y", "Y", "Y", "Y", "Y", "Y", "Y", "Y", "Y", "Y", "Y", "Y", "Y", "Y", "Y", "Y", "Y", "Y", "Y", "Y", "Y", "Y", "Y", "O", "O", "O", "O", "O", "O", "O", "O", "O", "O", "O", "O", "O", "O", "O", "O", "O", "O", "O", "O", "O", "O", "O", "O", "O", "O", "O", "O", "O", "O", "O", "O", "O", "O", "O", "O", "O", "O", "O", "O", "O", "O", "O", "O", "O", "O", "O", "O", "O", "O", "O", "O", "O", "O", "O", "O", "O", "O", "O", "O", "Si", "Si", "Si", "Si", "Si", "Si", "Si", "Si", "Si", "Si", "Si", "Si", "Si", "Si", "Si", "Si", "Si", "Si", "Si", "Si", "Si", "Si", "Si", "Si", "Si", "Si", "Si", "Si", "Si", "Si", "Si", "Si", "Si", "Si", "Si", "O", "O", "O", "O", "O", "O", "O", "O", "O", "O", "O", "O", "O", "O", "O", "O", "O", "O", "O", "O", "O", "O", "O", "O", "O", "O", "O", "O", "O", "O", "O", "O", "O", "O", "O", "O", "O", "O", "O", "O", "O", "O", "O", "O", "O", "O", "O", "O", "O", "O", "O", "O", "O", "O", "O", "O", "O", "O", "O", "O", "O", "O", "O", "O", "O", "O", "O", "O", "O", "O"], "positions_angstrom": [[7.13, 1.08, 2.66], [6.36, 7.98, 7.47], [7.25, 4.94, 9.82], [7.63, 7.72, 3.15], [9.9, 0.74, 11.1], [7.29, 9.64, 0.49], [2.33, 7.02, 7.97], [5.07, 2.19, 5.18], [7.94, 4.46, 6.53], [10.44, 7.21, 4.98], [2.87, 8.73, 23.93], [9.04, 6.69, 0.43], [3.74, 3.74, 2.11], [4.34, 10.28, 8.41], [7.66, 1.18, 8.4], [1.64, 5.21, 10.7], [4.58, 8.04, 11.15], [1.34, 8.6, 11.11], [7.84, 9.08, 10.3], [6.8, 3.41, 24.13], [4.57, 6.2, 5.17], [0.05, 9.98, 8.35], [10.14, 9.99, 2.79], [9.95, 2.05, 5.11], [7.58, 10.24, 5.39], [2.07, 7.07, 2.82], [1.95, 9.36, 5.43], [2.11, 1.44, 6.75], [5.13, 6.67, 1.16], [1.2, 0.95, 24.27], [10.06, 3.96, 2.28], [9.97, 6.73, 8.38], [1.67, 4.35, 5.04], [4.29, 2.87, 8.86], [6.92, 4.42, 3.21], [10.9, 3.25, 8.63], [6.16, 1.57, 11.5], [2.56, 0.79, 10.85], [4.79, 9.43, 3.64], [1.85, 1.08, 3.47], [8.86, 0.51, 3.96], [8.61, 6.86, 10.34], [5.6, 8.43, 19.98], [6.51, 2.9, 9.33], [10.99, 6.5, 11.49], [6.95, 7.55, 0.66], [0.09, 4.22, 15.96], [4.12, 1.52, 15.16], [2.94, 2.55, 4.87], [3.37, 7.93, 4.47], [9.14, 8.58, 1.46], [4.48, 0.64, 19.28], [5.52, 5.96, 11.07], [4.46, 7.46, 14.94], [3.76, 1.78, 21.51], [3.62, 4.15, 10.62], [0.16, 3.41, 10.93], [8.94, 0.07, 18.13], [7.93, 3.06, 1.69], [6.64, 10.44, 7.44], [6.35, 3.85, 18.67], [2.87, 0.39, 17.29], [10.4, 2.28, 0.54], [7.73, 4.38, 20.86], [2.38, 10.15, 19.69], [7.82, 4.04, 14.14], [6.82, 6.27, 15.2], [2.78, 6.99, 10.28], [3.24, 9.72, 10.34], [10.76, 5.29, 0.53], [1.37, 7.82, 20.72], [8.27, 2.16, 6.6], [1.0, 9.78, 23.28], [0.89, 5.23, 20.34], [10.19, 0.46, 23.04], [5.66, 10.82, 21.36], [3.28, 6.06, 21.04], [4.74, 2.18, 23.93], [9.06, 4.49, 8.6], [4.1, 10.06, 14.57], [0.83, 5.33, 8.73], [7.76, 5.26, 23.31], [8.59, 4.8, 16.52], [4.3, 1.51, 7.17], [5.88, 6.44, 3.29], [2.37, 5.15, 1.04], [0.59, 8.12, 9.19], [8.99, 8.88, 8.4], [6.15, 2.26, 20.72], [6.84, 9.65, 2.63], [6.88, 1.68, 17.3], [4.13, 0.93, 12.57], [8.94, 7.34, 12.94], [0.78, 0.08, 1.91], [9.9, 1.13, 8.93], [6.04, 0.36, 4.49], [4.19, 8.84, 22.22], [5.87, 6.08, 21.64], [9.74, 9.47, 11.63], [0.45, 2.85, 3.56], [9.4, 6.4, 11.69], [1.23, 5.89, 0.16], [0.48, 3.0, 12.48], [1.7, 6.31, 21.24], [5.0, 1.13, 20.72], [7.35, 4.78, 15.47], [1.09, 9.22, 19.93], [3.65, 2.76, 22.79], [7.42, 5.65, 21.79], [8.4, 1.56, 17.9], [4.37, 5.79, 22.21], [4.67, 4.75, 11.73], [9.84, 3.84, 16.92], [5.92, 3.01, 17.36], [8.34, 9.63, 18.5], [3.35, 1.75, 16.56], [3.46, 8.61, 14.35], [10.69, 10.03, 22.42], [8.72, 3.6, 12.89], [9.54, 8.85, 13.1], [4.26, 0.89, 0.63], [1.64, 4.13, 16.43], [10.58, 7.9, 17.64], [0.44, 5.18, 18.81], [0.85, 7.78, 14.8], [9.25, 1.35, 24.17], [3.44, 10.63, 18.58], [6.89, 9.71, 13.78], [5.91, 7.51, 15.67], [2.4, 5.2, 13.85], [4.59, 0.47, 14.02], [8.3, 8.5, 21.47], [5.58, 8.67, 18.37], [7.17, 3.21, 19.92], [5.47, 9.21, 21.42], [8.49, 9.26, 20.08], [1.29, 7.42, 0.7], [4.17, 9.32, 17.99], [10.35, 4.05, 18.45], [8.74, 4.9, 11.87], [9.03, 8.76, 4.45], [5.66, 0.27, 1.07], [8.79, 3.81, 4.35], [4.6, 1.06, 9.92], [6.66, 5.87, 7.95], [5.87, 8.74, 9.52], [9.44, 8.94, 22.56], [6.13, 3.92, 16.06], [2.11, 2.19, 8.94], [3.3, 5.2, 3.66], [1.36, 6.45, 14.01], [8.61, 5.83, 2.34], [8.7, 0.27, 1.02], [3.28, 10.9, 24.12], [7.74, 0.25, 10.47], [4.37, 2.62, 17.46], [1.74, 4.92, 17.84], [3.29, 10.75, 4.42], [6.91, 8.89, 22.23], [8.53, 9.84, 13.87], [2.68, 4.75, 15.35], [6.43, 9.05, 12.38], [1.31, 6.06, 22.78], [3.08, 8.4, 12.81], [2.22, 2.71, 23.42], [4.04, 6.61, 23.53], [6.79, 9.7, 18.11], [0.69, 7.88, 6.63], [0.65, 0.37, 5.29], [1.65, 4.06, 12.94], [0.03, 8.71, 13.74], [1.98, 2.57, 16.47], [3.71, 5.43, 12.93], [0.51, 8.96, 18.43], [6.0, 4.31, 5.38], [9.16, 6.26, 6.41], [0.73, 8.62, 3.73], [0.71, 10.63, 10.36], [0.51, 5.75, 3.8], [8.3, 2.3, 12.06], [5.55, 2.67, 3.11], [9.08, 8.48, 17.64], [4.4, 4.18, 22.51], [0.05, 10.07, 20.84], [5.79, 7.46, 17.3], [2.94, 5.47, 6.51], [10.22, 3.34, 13.43], [5.51, 4.56, 1.23], [0.85, 1.46, 12.4], [9.39, 2.29, 16.85], [10.95, 7.54, 16.11], [10.67, 6.55, 18.48], [8.02, 1.89, 23.33], [8.37, 6.89, 21.34], [8.38, 2.31, 19.34], [5.68, 3.58, 12.12], [3.83, 8.36, 1.7], [2.15, 10.38, 7.52], [6.57, 8.88, 15.14], [0.48, 3.02, 6.54], [4.17, 8.19, 7.39], [6.24, 0.25, 13.85], [2.14, 8.59, 15.29], [6.29, 8.39, 5.24], [3.27, 1.59, 1.73]]}, "run_times": ["r²SCAN relaxation (205 atoms): 38 s on 16 vCPUs (AMD EPYC).", "r²SCAN single point with a search for lower states in the DFT code (205 atoms): 169 s on 16 vCPUs (AMD EPYC).", "HSE06 relaxation (205 atoms): 310 s on 16 vCPUs (AMD EPYC).", "HSE06 single point with a search for lower states in the DFT code (205 atoms): 32 s on one H200.", "HISS single point with a search for lower states in the DFT code (205 atoms): 56 s on one H200.", "TASK single point with a search for lower states in the DFT code (205 atoms): 130 s on 16 vCPUs (AMD EPYC)."]}